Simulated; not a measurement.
{"material": "Cmcm CaAg(010) on Pmn2₁ Cu₂MgSiSe₄(110)", "family": "metals on semiconductors and insulators", "design": {"substrate": "Cu2MgSiSe4", "film": "CaAg", "fit": 1}, "method": "One abrupt interface between two stoichiometric slabs in vacuum, at 0 K, with the film strained to the substrate. Indices are on the axes of each space group's standard setting. Each crystal was relaxed beforehand in r²SCAN+rVV10 in VASP. The learned potential PET-MAD ranked its faces and endings, and with D3 chose the arrangement, and but for magnetic metals and some other magnets set the film's thinning and inner displacements and each slab's far face, which DFT holds as they are. r²SCAN+rVV10 in our DFT code (PAW, 480 eV, dipole correction) relaxed up to 6 Å on each side of the interface, and the same atoms of each slab alone, for up to three pairs of endings. The values are those of the pair with the highest work of separation less the cost of its two cuts, which is the potential's less what the bare slabs gain in DFT. Band edges are those of the unstrained bulk crystals in HSE06, plus any spin–orbit shift from r²SCAN in VASP, lined up by the atoms' potentials in each slab's middle, and followed to the interface along any field there.", "check_against_measurements": {"summary": "The barriers were compared with published measurements on 249 pairs, whatever face was measured and with a pair's two barriers related by its measured gap, and were 0.45 eV off for electrons and 0.53 for holes (root mean square), with the largest misses on wide gaps. Their differences between two substrates under one metal beat predicting none, though for electrons only narrowly without the gaps of over 5 eV, but those between two metals on one substrate didn't: they were 0.44 eV off against 0.38, though 70% of those measured at 0.2 eV or more had the right sign. The works were compared with those of 62 pairs, mostly from liquid drops on ceramics or glass and then raised by 28% (the median by which the solid metals' calculated surface energies exceed their liquids' measured surface tensions), and were 0.76 J/m² too high on average, most of all on nitrides, SiC and diamond, and their differences were worse than predicting none (1.04 against 0.54 J/m²). The dipole is unchecked. Where two metals' barriers were calculated to differ by 0.65 eV or more, the measured difference was typically a third of that, so a ranking of metals is the calculation's, and may not hold in real contacts. The 25 electron barriers that were calculated at 0.6 eV or less, with 1.5 eV or more for holes, were 0.5 eV too low on average. About a fifth of the library was added after this comparison: most of its magnets, ordered alloys and semimetals, every crystal of over 24 atoms, and those with Pr, Nd or a noble gas. Eleven electron barriers with those metals, seven of them Cr's, were then 0.77 eV off, or 0.43 without Cr on BN, which was 2.2 eV too low. Three more were stopped unfinished.", "properties": {"electron barrier": {"bar": "missed, with an error in a change of substrate of 0.63 eV, against a bar of 0.40 and 1.31 for predicting no change", "least_change_taken_as_resolved": "0.65 eV"}, "hole barrier": {"bar": "missed, with an error in a change of substrate of 0.80 eV, against a bar of 0.40 and 1.71 for predicting no change", "least_change_taken_as_resolved": "0.8 eV"}}, "failed": {"a barrier's change between two metals on one substrate": "an error of 0.44 eV, against a bar of 0.40 and 0.38 for predicting no change", "work of separation": "an error in a change of 1.04 J/m², against a bar of 0.45 and 0.54 for predicting no change"}}, "known_limit": "Against measurements of liquid metals on crystals with a gap, this method's works of separation did worse than predicting no change. They are those of ideal, clean faces, and can be many times the measured ones, above all on diamond, SiC and nitrides.", "warnings": ["Nothing tests how far the two crystals would react in time, or whether this interface could be grown. Other faces, endings or oxygen contents can give very different values."], "caution": "Some of these results are doubtful; see the notes after them.", "substrate": {"formula": "Cu2MgSiSe4", "space_group": "Pmn2_1", "lattice_lengths_A": [7.916, 6.763, 6.495], "face": "(110)", "cells_in_the_ending": 1, "outer_planes_before_relaxing": "MgSe, CuSe at 0.4 Å, CuSe at 1.3 Å, SiSe at 1.8 Å", "on_the_relaxed_bare_face": "each element's outermost atom lies at a depth of 0.0 Å for Se, 1.0 Å for Cu, 1.0 Å for Mg and 1.7 Å for Si", "hse06_gap_eV": 2.12, "r2scan_rvv10_gap_without_spin_orbit_coupling_eV": 1.35, "spin_orbit_coupling_included": true, "bare_ionisation_energy_eV": 5.66, "bare_electron_affinity_eV": 3.54}, "film": {"formula": "CaAg", "space_group": "Cmcm", "lattice_lengths_A": [3.979, 11.276, 4.695], "face": "(010)", "cells_in_the_ending": 1, "outer_planes_before_relaxing": "Ca, Ag at 0.8 Å, Ag at 2.4 Å", "on_the_relaxed_bare_face": "each element's outermost atom lies at a depth of 0.0 Å for Ca and 0.7 Å for Ag", "note": "The lattice lengths are the unstrained crystal's, and the bare levels the strained film's.", "bare_work_function_eV": 2.67}, "fit": "7 cells of CaAg(010) on 2 of Cu₂MgSiSe₄(110), with [10-2] along [1-10], in 135.2 Å² and 244 atoms; the film is strained by +3.1% and +0.3% in the plane and −1.5% along its normal", "values": {"electron_barrier_eV": 0.17, "hole_barrier_eV": 1.94, "work_of_separation_J_per_m2": 0.74, "shortest_distance_across_A": 2.5, "interface_dipole_eV": -1.04}, "standard_errors": {"electron_barrier_eV": 0.2, "hole_barrier_eV": 0.2, "interface_dipole_eV": 0.2}, "definitions": {"electron_barrier_eV": "The substrate's conduction edge less the Fermi level.", "hole_barrier_eV": "The Fermi level less the substrate's valence edge.", "work_of_separation_J_per_m2": "The energy to part the interface into two relaxed slabs, with the film still strained.", "shortest_distance_across_A": "The shortest distance between an atom of the substrate and one of the film.", "interface_dipole_eV": "How far joining raises the film's levels against the substrate's, from where a common vacuum level puts them.", "standard_errors": "Rough allowances for tied endings, a field in a slab, charge in r²SCAN's bands or a semimetal's gap on the k-mesh. They aren't statistical, and leave out the method's own error."}, "search": ["the learned potential PET-MAD, with D3's dispersion, relaxed 32 placings, and has a work of separation of 0.90 J/m² for this one", "Cu₂MgSiSe₄ ends, before relaxing and in one cell of its face, in MgSe, CuSe at 0.4 Å, CuSe at 1.3 Å, SiSe at 1.8 Å", "CaAg ends, before relaxing and in one cell of its face, in Ca, Ag at 0.8 Å, Ag at 2.4 Å"], "other_endings": [], "bonding": "shortest distance across 2.50 Å (Ag–Cu, the film's atom first); contacts within 1.17 times their covalent radii and 0.7 Å of both atoms' shortest: Ag–Cu 1.5 per nm² at 2.50–2.55 Å, Ag–Mg 1.5 per nm² at 2.81–2.83 Å, Ca–Se 7.4 per nm² at 2.86–3.44 Å, Ca–Cu 3.0 per nm² at 3.03–3.22 Å, Ca–Mg 1.5 per nm² at 3.09–3.42 Å", "structure": {"cell_A": [[0.0, 10.411, 0.0], [-12.99, 0.0, 0.0], [0.0, 0.0, 53.76]], "symbols": "Mg Se Cu Se Cu Se Si Se Se Si Se Cu Se Cu Se Mg Mg Se Cu Se Cu Se Si Se Se Si Se Cu Se Cu Se Mg Mg Se Cu Se Cu Se Si Se Se Si Se Cu Se Cu Se Mg Mg Se Cu Se Cu Se Si Se Se Si Se Cu Se Cu Se Mg Mg Se Cu Se Cu Se Si Se Se Si Se Cu Se Cu Se Mg Mg Se Cu Se Cu Se Si Se Se Si Se Cu Se Cu Se Mg Mg Se Cu Se Cu Se Si Se Se Si Se Cu Se Cu Se Mg Mg Se Cu Se Cu Se Si Se Se Si Se Cu Se Cu Se Mg Mg Se Cu Se Cu Se Si Se Se Si Se Cu Se Cu Se Mg Mg Se Cu Se Cu Se Si Se Se Si Se Cu Se Cu Se Mg Ca Ag Ag Ca Ca Ag Ag Ca Ca Ag Ag Ca Ca Ag Ag Ca Ca Ag Ag Ca Ca Ag Ag Ca Ca Ag Ag Ca Ca Ag Ag Ca Ca Ag Ag Ca Ca Ag Ag Ca Ca Ag Ag Ca Ca Ag Ag Ca Ca Ag Ag Ca Ca Ag Ag Ca Ca Ag Ag Ca Ca Ag Ag Ca Ca Ag Ag Ca Ca Ag Ag Ca Ca Ag Ag Ca Ca Ag Ag Ca Ca Ag Ag Ca", "substrate_atoms": 160, "positions_from_the_learned_potential_A": [[-6.87, 7.32, 7.61], [-2.62, 6.82, 6.58], [-3.37, 8.77, 7.64], [-5.6, 9.46, 7.15], [-0.4, 3.32, 8.54], [-2.54, 3.35, 7.73], [-3.24, 5.42, 8.28], [-5.55, 5.29, 8.33], [-2.2, 10.22, 9.06], [-6.39, 10.11, 9.17], [-5.52, 1.76, 9.58], [-3.07, 2.02, 9.61], [-2.42, 6.18, 10.33], [-0.01, 6.36, 10.28], [-5.77, 8.61, 10.82], [-3.17, 8.62, 10.83], [-6.42, 2.63, 11.81], [-2.5, 2.6, 11.85], [-3.25, 4.85, 12.21], [-5.64, 5.07, 12.22], [-0.0, 9.43, 12.95], [-2.39, 9.46, 13.17], [-3.19, 1.18, 13.51], [-5.48, 1.09, 13.61], [-2.24, 5.82, 14.16], [-6.44, 5.74, 14.26], [-5.64, 7.86, 14.6], [-3.25, 7.9, 14.82], [-2.39, 1.85, 15.55], [-0.0, 2.06, 15.56], [-5.75, 4.32, 15.92], [-3.17, 4.29, 15.96], [-6.42, 8.65, 16.95], [-2.5, 8.61, 16.99], [-3.25, 0.46, 17.36], [-5.64, 0.68, 17.36], [-0.0, 5.03, 18.1], [-2.39, 5.07, 18.31], [-3.19, 7.2, 18.65], [-5.48, 7.11, 18.75], [-2.24, 1.43, 19.3], [-6.44, 1.35, 19.4], [-5.64, 3.47, 19.75], [-3.25, 3.51, 19.96], [-2.39, 7.87, 20.69], [-0.0, 8.08, 20.7], [-5.75, 10.34, 21.06], [-3.17, 10.3, 21.11], [-6.42, 4.26, 22.09], [-2.5, 4.22, 22.13], [-3.25, 6.48, 22.5], [-5.64, 6.7, 22.5], [-0.0, 0.64, 23.24], [-2.39, 0.68, 23.45], [-3.19, 2.8, 23.79], [-5.48, 2.72, 23.89], [-2.24, 7.45, 24.45], [-6.44, 7.37, 24.54], [-5.64, 9.49, 24.89], [-3.25, 9.53, 25.1], [-2.39, 3.47, 25.84], [-0.0, 3.69, 25.84], [-5.75, 5.94, 26.26], [-3.17, 5.91, 26.22], [-6.5, 10.3, 27.13], [-2.49, 10.25, 27.26], [-3.19, 2.14, 27.67], [-5.6, 2.33, 27.7], [-0.1, 6.74, 28.3], [-2.46, 6.54, 28.66], [-3.11, 8.68, 28.83], [-5.46, 8.69, 28.9], [-2.24, 3.0, 29.87], [-6.52, 3.15, 29.67], [-5.8, 5.15, 30.4], [-1.58, 4.88, 31.45], [-2.4, 9.53, 30.85], [-12.94, 9.45, 31.37], [-5.87, 1.68, 31.41], [-3.91, 0.95, 29.87], [-0.37, 7.32, 7.61], [-9.12, 6.82, 6.58], [-9.87, 8.77, 7.64], [-12.09, 9.46, 7.15], [-6.89, 3.32, 8.54], [-9.04, 3.35, 7.73], [-9.73, 5.42, 8.28], [-12.04, 5.29, 8.33], [-8.69, 10.22, 9.06], [-12.89, 10.11, 9.17], [-12.01, 1.76, 9.58], [-9.56, 2.02, 9.61], [-8.92, 6.18, 10.33], [-6.5, 6.36, 10.28], [-12.26, 8.61, 10.82], [-9.67, 8.62, 10.83], [-12.91, 2.63, 11.81], [-9.0, 2.6, 11.85], [-9.75, 4.85, 12.21], [-12.13, 5.07, 12.22], [-6.5, 9.43, 12.95], [-8.88, 9.46, 13.17], [-9.69, 1.18, 13.51], [-11.98, 1.09, 13.61], [-8.73, 5.82, 14.16], [-12.93, 5.74, 14.26], [-12.13, 7.86, 14.6], [-9.75, 7.9, 14.82], [-8.88, 1.85, 15.55], [-6.5, 2.06, 15.56], [-12.25, 4.32, 15.92], [-9.66, 4.29, 15.96], [-12.91, 8.65, 16.95], [-9.0, 8.61, 16.99], [-9.75, 0.46, 17.36], [-12.13, 0.68, 17.36], [-6.5, 5.03, 18.1], [-8.88, 5.07, 18.31], [-9.69, 7.2, 18.65], [-11.98, 7.11, 18.75], [-8.73, 1.43, 19.3], [-12.93, 1.35, 19.4], [-12.13, 3.47, 19.75], [-9.75, 3.51, 19.96], [-8.88, 7.87, 20.69], [-6.5, 8.08, 20.7], [-12.25, 10.34, 21.06], [-9.66, 10.3, 21.11], [-12.91, 4.26, 22.09], [-9.0, 4.22, 22.13], [-9.75, 6.48, 22.5], [-12.13, 6.7, 22.5], [-6.5, 0.64, 23.24], [-8.88, 0.68, 23.45], [-9.69, 2.8, 23.79], [-11.98, 2.72, 23.89], [-8.73, 7.45, 24.45], [-12.93, 7.37, 24.54], [-12.13, 9.49, 24.89], [-9.75, 9.53, 25.1], [-8.88, 3.47, 25.84], [-6.5, 3.69, 25.84], [-12.23, 5.95, 26.22], [-9.65, 5.92, 26.24], [-12.89, 10.13, 27.26], [-9.07, 10.24, 27.27], [-9.86, 2.06, 27.52], [-12.23, 2.22, 27.56], [-6.49, 6.52, 28.48], [-8.88, 6.75, 28.67], [-9.74, 8.85, 28.96], [-12.02, 8.68, 29.23], [-8.79, 3.23, 29.36], [-12.93, 2.88, 29.61], [-12.35, 5.08, 30.02], [-10.03, 5.16, 30.0], [-8.82, 9.74, 30.9], [-6.6, 10.2, 30.19], [-11.97, 1.44, 31.1], [-9.38, 1.97, 31.42], [-11.21, 8.45, 47.18], [-8.43, 9.94, 46.43], [-9.36, 7.7, 44.85], [-10.29, 0.27, 44.1], [-9.36, 7.7, 41.71], [-10.29, 0.26, 40.95], [-7.5, 6.96, 39.34], [-8.43, 9.93, 38.57], [-11.24, 8.33, 36.24], [-8.46, 9.94, 35.47], [-9.28, 7.56, 33.96], [-6.7, 9.24, 33.09], [-1.93, 9.94, 47.18], [-12.14, 1.01, 46.43], [-0.08, 9.19, 44.85], [-1.01, 1.75, 44.1], [-0.08, 9.19, 41.71], [-1.01, 1.75, 40.95], [-11.22, 8.44, 39.34], [-12.14, 1.01, 38.57], [-1.99, 9.99, 36.21], [-12.19, 1.01, 35.46], [-0.21, 9.12, 33.92], [-10.55, 10.2, 33.23], [-0.08, 3.99, 47.18], [-10.29, 5.48, 46.43], [-11.21, 3.24, 44.85], [-12.15, 6.22, 44.1], [-11.21, 3.24, 41.71], [-12.14, 6.21, 40.95], [-9.36, 2.5, 39.34], [-10.29, 5.47, 38.57], [-12.96, 3.97, 36.15], [-10.22, 5.35, 35.32], [-10.74, 3.08, 33.7], [-8.1, 4.98, 32.57], [-5.65, 1.01, 47.18], [-2.87, 2.5, 46.43], [-3.79, 0.27, 44.85], [-4.72, 3.24, 44.1], [-3.79, 0.26, 41.71], [-4.72, 3.24, 40.95], [-1.94, 9.93, 39.34], [-2.86, 2.5, 38.57], [-5.69, 1.11, 36.09], [-2.89, 2.58, 35.37], [-3.79, 0.35, 33.83], [-1.06, 1.83, 32.97], [-3.79, 5.47, 47.18], [-1.01, 6.96, 46.43], [-1.94, 4.73, 44.85], [-2.87, 7.7, 44.1], [-1.94, 4.72, 41.71], [-2.86, 7.7, 40.95], [-0.08, 3.98, 39.34], [-1.01, 6.96, 38.57], [-3.79, 5.48, 36.21], [-1.01, 6.97, 35.5], [-1.8, 4.8, 33.94], [-12.12, 6.21, 32.83], [-9.36, 2.5, 47.18], [-6.58, 3.99, 46.43], [-7.5, 1.76, 44.85], [-8.44, 4.73, 44.1], [-7.5, 1.75, 41.71], [-8.43, 4.73, 40.95], [-5.65, 1.01, 39.34], [-6.58, 3.98, 38.57], [-9.37, 2.48, 36.27], [-6.59, 4.01, 35.22], [-7.96, 1.9, 33.8], [-4.35, 3.8, 32.7], [-7.5, 6.96, 47.18], [-4.72, 8.45, 46.43], [-5.65, 6.22, 44.85], [-6.58, 9.19, 44.1], [-5.65, 6.21, 41.71], [-6.58, 9.19, 40.95], [-3.79, 5.47, 39.34], [-4.72, 8.44, 38.57], [-7.48, 6.95, 36.24], [-4.68, 8.54, 35.39], [-5.64, 6.37, 33.94], [-2.79, 7.57, 32.92]], "relaxed_positions_A": [[-6.87, 7.32, 7.61], [-2.62, 6.82, 6.58], [-3.37, 8.77, 7.64], [-5.6, 9.46, 7.15], [-0.4, 3.32, 8.54], [-2.54, 3.35, 7.73], [-3.24, 5.42, 8.28], [-5.55, 5.29, 8.33], [-2.2, 10.22, 9.06], [-6.39, 10.11, 9.17], [-5.52, 1.76, 9.58], [-3.07, 2.02, 9.61], [-2.42, 6.18, 10.33], [-0.01, 6.36, 10.28], [-5.77, 8.61, 10.82], [-3.17, 8.62, 10.83], [-6.42, 2.63, 11.81], [-2.5, 2.6, 11.85], [-3.25, 4.85, 12.21], [-5.64, 5.07, 12.22], [-0.0, 9.43, 12.95], [-2.39, 9.46, 13.17], [-3.19, 1.18, 13.51], [-5.48, 1.09, 13.61], [-2.24, 5.82, 14.16], [-6.44, 5.74, 14.26], [-5.64, 7.86, 14.6], [-3.25, 7.9, 14.82], [-2.39, 1.85, 15.55], [-0.0, 2.06, 15.56], [-5.75, 4.32, 15.92], [-3.17, 4.29, 15.96], [-6.42, 8.65, 16.95], [-2.5, 8.61, 16.99], [-3.25, 0.46, 17.36], [-5.64, 0.68, 17.36], [-0.0, 5.03, 18.1], [-2.39, 5.07, 18.31], [-3.19, 7.2, 18.65], [-5.48, 7.11, 18.75], [-2.24, 1.43, 19.3], [-6.44, 1.35, 19.4], [-5.64, 3.47, 19.75], [-3.25, 3.51, 19.96], [-2.39, 7.87, 20.69], [-0.0, 8.08, 20.7], [-5.75, 10.34, 21.06], [-3.17, 10.3, 21.11], [-6.42, 4.26, 22.09], [-2.5, 4.22, 22.13], [-3.25, 6.48, 22.5], [-5.64, 6.7, 22.5], [-0.0, 0.64, 23.24], [-2.39, 0.68, 23.45], [-3.19, 2.8, 23.79], [-5.48, 2.72, 23.89], [-2.24, 7.45, 24.45], [-6.44, 7.37, 24.54], [-5.64, 9.49, 24.89], [-3.25, 9.53, 25.1], [-2.39, 3.47, 25.84], [-0.0, 3.69, 25.84], [-5.78, 5.95, 26.25], [-3.19, 5.9, 26.24], [-6.49, 10.29, 27.18], [-2.49, 10.27, 27.25], [-3.23, 2.15, 27.7], [-5.63, 2.32, 27.66], [-0.06, 6.69, 28.36], [-2.45, 6.57, 28.6], [-3.12, 8.7, 28.82], [-5.46, 8.67, 28.92], [-2.24, 3.16, 29.75], [-6.51, 3.13, 29.66], [-5.78, 5.12, 30.4], [-1.59, 4.96, 31.5], [-2.34, 9.46, 30.83], [-12.91, 9.25, 31.48], [-5.82, 1.68, 31.4], [-3.68, 1.06, 30.13], [-0.37, 7.32, 7.61], [-9.12, 6.82, 6.58], [-9.87, 8.77, 7.64], [-12.09, 9.46, 7.15], [-6.89, 3.32, 8.54], [-9.04, 3.35, 7.73], [-9.73, 5.42, 8.28], [-12.04, 5.29, 8.33], [-8.69, 10.22, 9.06], [-12.89, 10.11, 9.17], [-12.01, 1.76, 9.58], [-9.56, 2.02, 9.61], [-8.92, 6.18, 10.33], [-6.5, 6.36, 10.28], [-12.26, 8.61, 10.82], [-9.67, 8.62, 10.83], [-12.91, 2.63, 11.81], [-9.0, 2.6, 11.85], [-9.75, 4.85, 12.21], [-12.13, 5.07, 12.22], [-6.5, 9.43, 12.95], [-8.88, 9.46, 13.17], [-9.69, 1.18, 13.51], [-11.98, 1.09, 13.61], [-8.73, 5.82, 14.16], [-12.93, 5.74, 14.26], [-12.13, 7.86, 14.6], [-9.75, 7.9, 14.82], [-8.88, 1.85, 15.55], [-6.5, 2.06, 15.56], [-12.25, 4.32, 15.92], [-9.66, 4.29, 15.96], [-12.91, 8.65, 16.95], [-9.0, 8.61, 16.99], [-9.75, 0.46, 17.36], [-12.13, 0.68, 17.36], [-6.5, 5.03, 18.1], [-8.88, 5.07, 18.31], [-9.69, 7.2, 18.65], [-11.98, 7.11, 18.75], [-8.73, 1.43, 19.3], [-12.93, 1.35, 19.4], [-12.13, 3.47, 19.75], [-9.75, 3.51, 19.96], [-8.88, 7.87, 20.69], [-6.5, 8.08, 20.7], [-12.25, 10.34, 21.06], [-9.66, 10.3, 21.11], [-12.91, 4.26, 22.09], [-9.0, 4.22, 22.13], [-9.75, 6.48, 22.5], [-12.13, 6.7, 22.5], [-6.5, 0.64, 23.24], [-8.88, 0.68, 23.45], [-9.69, 2.8, 23.79], [-11.98, 2.72, 23.89], [-8.73, 7.45, 24.45], [-12.93, 7.37, 24.54], [-12.13, 9.49, 24.89], [-9.75, 9.53, 25.1], [-8.88, 3.47, 25.84], [-6.5, 3.69, 25.84], [-12.24, 5.95, 26.21], [-9.65, 5.93, 26.3], [-12.88, 10.18, 27.3], [-9.06, 10.23, 27.26], [-9.84, 2.05, 27.55], [-12.2, 2.26, 27.54], [-6.49, 6.5, 28.53], [-8.89, 6.71, 28.69], [-9.72, 8.84, 28.97], [-12.0, 8.69, 29.2], [-8.79, 3.22, 29.35], [-12.93, 2.91, 29.61], [-12.33, 5.09, 30.07], [-9.99, 5.13, 30.14], [-8.82, 9.82, 30.87], [-6.58, 10.18, 30.24], [-12.1, 1.36, 31.03], [-9.57, 2.14, 31.49], [-11.18, 8.44, 47.25], [-8.4, 9.93, 46.5], [-9.33, 7.7, 44.92], [-10.26, 0.26, 44.17], [-9.33, 7.7, 41.78], [-10.26, 0.26, 41.02], [-7.48, 6.95, 39.41], [-8.4, 9.93, 38.65], [-11.2, 8.34, 36.3], [-8.43, 9.93, 35.48], [-9.23, 7.57, 34.0], [-6.66, 9.22, 33.12], [-1.91, 9.93, 47.25], [-12.12, 1.01, 46.5], [-0.05, 9.19, 44.92], [-0.98, 1.75, 44.17], [-0.05, 9.18, 41.78], [-0.98, 1.75, 41.02], [-11.19, 8.44, 39.41], [-12.11, 1.0, 38.65], [-1.98, 10.0, 36.28], [-12.1, 0.98, 35.53], [-0.16, 9.11, 34.01], [-10.51, 10.2, 33.26], [-0.05, 3.98, 47.25], [-10.26, 5.47, 46.5], [-11.19, 3.24, 44.92], [-12.12, 6.21, 44.17], [-11.19, 3.23, 41.78], [-12.11, 6.21, 41.02], [-9.33, 2.49, 39.41], [-10.26, 5.47, 38.65], [-12.94, 3.95, 36.23], [-10.2, 5.38, 35.38], [-10.82, 3.08, 33.82], [-8.13, 4.98, 32.76], [-5.62, 1.01, 47.25], [-2.84, 2.5, 46.5], [-3.76, 0.26, 44.92], [-4.7, 3.24, 44.17], [-3.76, 0.26, 41.78], [-4.69, 3.23, 41.02], [-1.91, 9.93, 39.41], [-2.84, 2.49, 38.65], [-5.66, 1.09, 36.12], [-2.89, 2.58, 35.42], [-3.72, 0.35, 33.85], [-0.92, 1.83, 33.2], [-3.76, 5.47, 47.25], [-0.98, 6.96, 46.5], [-1.91, 4.73, 44.92], [-2.84, 7.7, 44.17], [-1.91, 4.72, 41.78], [-2.84, 7.7, 41.02], [-0.05, 3.98, 39.41], [-0.98, 6.95, 38.65], [-3.78, 5.48, 36.27], [-0.99, 6.96, 35.55], [-1.77, 4.79, 34.0], [-12.08, 6.2, 32.92], [-9.33, 2.49, 47.25], [-6.55, 3.98, 46.5], [-7.47, 1.75, 44.92], [-8.41, 4.72, 44.17], [-7.47, 1.75, 41.78], [-8.4, 4.72, 41.02], [-5.62, 1.0, 39.41], [-6.55, 3.98, 38.65], [-9.31, 2.48, 36.28], [-6.51, 3.98, 35.26], [-7.94, 1.87, 33.79], [-4.32, 3.78, 32.8], [-7.47, 6.96, 47.25], [-4.69, 8.45, 46.5], [-5.62, 6.21, 44.92], [-6.55, 9.19, 44.17], [-5.62, 6.21, 41.78], [-6.55, 9.18, 41.02], [-3.76, 5.47, 39.41], [-4.69, 8.44, 38.65], [-7.46, 6.94, 36.29], [-4.66, 8.54, 35.41], [-5.63, 6.36, 33.97], [-2.77, 7.6, 33.03]], "largest_force_eV_per_A": 0.062}, "notes_on_the_results": {"warnings": ["The Fermi level has reached r²SCAN's own conduction band, whose carriers hold it back, so the barriers are less sure. The edges are read just behind the relaxed atoms.", "The joined cell has rearranged, moving an atom of Cu in Cu₂MgSiSe₄ by 2.1 Å, and another search could end elsewhere."]}, "run_times": ["structure search with the learned potential PET-MAD and D3 (244 atoms): 501 s on 16 vCPUs (AMD EPYC).", "r²SCAN+rVV10 potentials and edges of a bulk crystal in our DFT code (16 atoms): 14 s on 16 vCPUs (AMD EPYC).", "HSE06 band edges of a bulk crystal in our DFT code (16 atoms): 12 s on 16 vCPUs (Intel Xeon).", "r²SCAN+rVV10 relaxation of a slab in our DFT code, 3 runs (84 to 244 atoms): 96 to 2,636 s each on 16 vCPUs (AMD EPYC).", "r²SCAN+rVV10 single point of a slab in our DFT code (244 atoms): 1,598 s on 60 vCPUs (Intel Xeon).", "r²SCAN+rVV10 single point of a slab in our DFT code, 2 runs (84 to 160 atoms): 75 to 434 s each on 16 vCPUs (AMD EPYC)."]}